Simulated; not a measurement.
{"formula": "La6Al2GeS14", "space_group": "P3", "property": "infrared spectrum", "method": {"name": "r²SCAN, from the harmonic vibrations at Γ and the Born charges", "program": "dft", "known_error": "In our tests of r²SCAN on 200 measured infrared and Raman lines of 41 crystals, half of the frequencies were within 1.6% and nine in ten within 7%, soft ones worst, but no intensity was compared with a measurement."}, "notes": ["By symmetry, the optical modes are 22A + 22E, seen in both Raman and infrared spectra.", "Only a few kinds of bond are examined in naming a mode's motion, so it may also stretch others.", "The lines are at their harmonic, transverse frequencies. Stability away from Γ wasn't calculated. Intensities are areas, averaged over directions and for a mole of the formula as it's written. A relative one has the largest as 100. Brackets give the direction of the field that is absorbed. Only the main shares of the kinetic energy are given.", "The remaining notes are on the crystal's structure and ground state.", "The gap in r²SCAN is typically 20 to 30% too narrow, by our tests."], "caution": "Some of these results are doubtful; see the notes after them.", "structure": {"cell": {"a": 10.289, "c": 5.936}, "sites": [["La", "3d", 0.102, 0.2993, 0], ["La", "3d", 0.4598, 0.4321, 0.5129], ["Al", "1a", 0, 0, 0.586], ["Al", "1b", "1/3", "2/3", 0.7409], ["Ge", "1c", "2/3", "1/3", 0.0893], ["S", "1a", 0, 0, 0.2146], ["S", "1c", "2/3", "1/3", 0.7216], ["S", "3d", 0.1026, 0.5805, 0.9676], ["S", "3d", 0.1825, 0.4351, 0.512], ["S", "3d", 0.231, 0.1462, 0.7311], ["S", "3d", 0.4407, 0.1857, 0.2361]], "relaxed_in": "r²SCAN", "starting_structure": "a guess, made by putting other elements into another crystal's structure, and relaxing or resizing it with learned potentials"}, "values": {"infrared_active_lines": 44, "strongest_line_cm-1": 252, "its_intensity_km_per_mol": 1213, "total_intensity_km_per_mol": 12073, "highest_polar_longitudinal_frequency_cm-1": 495, "lines": [{"frequency_cm-1": 54, "symmetry": "A (∥ c)", "relative_intensity": 4, "raman_active": true, "kinetic_energy": "La 83%, S 16%"}, {"frequency_cm-1": 72, "symmetry": "E (⊥ c)", "relative_intensity": 1, "raman_active": true, "kinetic_energy": "La 88%"}, {"frequency_cm-1": 79, "symmetry": "E (⊥ c)", "relative_intensity": 0, "raman_active": true, "kinetic_energy": "La 78%"}, {"frequency_cm-1": 80, "symmetry": "A (∥ c)", "relative_intensity": 11, "raman_active": true, "kinetic_energy": "La 63%, S 29%"}, {"frequency_cm-1": 84, "symmetry": "E (⊥ c)", "relative_intensity": 0, "raman_active": true, "kinetic_energy": "La 81%"}, {"frequency_cm-1": 88, "symmetry": "A (∥ c)", "relative_intensity": 2, "raman_active": true, "kinetic_energy": "La 65%, S 19%"}, {"frequency_cm-1": 99, "symmetry": "A (∥ c)", "relative_intensity": 24, "raman_active": true, "kinetic_energy": "La 51%, S 41%"}, {"frequency_cm-1": 102, "symmetry": "E (⊥ c)", "relative_intensity": 0, "raman_active": true, "kinetic_energy": "La 76%"}, {"frequency_cm-1": 109, "symmetry": "E (⊥ c)", "relative_intensity": 0, "raman_active": true, "kinetic_energy": "La 82%"}, {"frequency_cm-1": 120, "symmetry": "E (⊥ c)", "relative_intensity": 15, "raman_active": true, "kinetic_energy": "La 37%, Ge 31%, S 30%"}, {"frequency_cm-1": 126, "symmetry": "A (∥ c)", "relative_intensity": 0, "raman_active": true, "kinetic_energy": "La 61%, S 25%"}, {"frequency_cm-1": 138, "symmetry": "A (∥ c)", "relative_intensity": 52, "raman_active": true, "kinetic_energy": "La 61%, S 26%"}, {"frequency_cm-1": 142, "symmetry": "E (⊥ c)", "relative_intensity": 48, "raman_active": true, "kinetic_energy": "S 73%"}, {"frequency_cm-1": 151, "symmetry": "E (⊥ c)", "relative_intensity": 67, "raman_active": true, "kinetic_energy": "S 71%, La 16%"}, {"frequency_cm-1": 160, "symmetry": "E (⊥ c)", "relative_intensity": 5, "raman_active": true, "kinetic_energy": "S 92%"}, {"frequency_cm-1": 165, "symmetry": "A (∥ c)", "relative_intensity": 0, "raman_active": true, "kinetic_energy": "La 73%, S 21%"}, {"frequency_cm-1": 165, "symmetry": "E (⊥ c)", "relative_intensity": 85, "raman_active": true, "kinetic_energy": "S 81%, La 16%"}, {"frequency_cm-1": 168, "symmetry": "A (∥ c)", "relative_intensity": 11, "raman_active": true, "kinetic_energy": "S 46%, La 43%"}, {"frequency_cm-1": 182, "symmetry": "E (⊥ c)", "relative_intensity": 6, "raman_active": true, "kinetic_energy": "S 88%"}, {"frequency_cm-1": 186, "symmetry": "A (∥ c)", "relative_intensity": 0, "raman_active": true, "kinetic_energy": "S 88%"}, {"frequency_cm-1": 190, "symmetry": "E (⊥ c)", "relative_intensity": 8, "raman_active": true, "kinetic_energy": "S 93%"}, {"frequency_cm-1": 200, "symmetry": "A (∥ c)", "relative_intensity": 1, "raman_active": true, "kinetic_energy": "S 86%"}, {"frequency_cm-1": 210, "symmetry": "A (∥ c)", "relative_intensity": 9, "raman_active": true, "kinetic_energy": "S 86%"}, {"frequency_cm-1": 210, "symmetry": "E (⊥ c)", "relative_intensity": 18, "raman_active": true, "kinetic_energy": "S 90%"}, {"frequency_cm-1": 213, "symmetry": "E (⊥ c)", "relative_intensity": 3, "raman_active": true, "kinetic_energy": "S 91%"}, {"frequency_cm-1": 222, "symmetry": "E (⊥ c)", "relative_intensity": 29, "raman_active": true, "kinetic_energy": "S 91%"}, {"frequency_cm-1": 229, "symmetry": "A (∥ c)", "relative_intensity": 26, "raman_active": true, "kinetic_energy": "S 74%, Al 18%", "motion": "stretches Al–S"}, {"frequency_cm-1": 232, "symmetry": "A (∥ c)", "relative_intensity": 12, "raman_active": true, "kinetic_energy": "S 68%, Al 26%"}, {"frequency_cm-1": 238, "symmetry": "A (∥ c)", "relative_intensity": 29, "raman_active": true, "kinetic_energy": "S 78%, Al 16%"}, {"frequency_cm-1": 249, "symmetry": "A (∥ c)", "relative_intensity": 14, "raman_active": true, "kinetic_energy": "S 81%"}, {"frequency_cm-1": 252, "symmetry": "E (⊥ c)", "relative_intensity": 100, "raman_active": true, "kinetic_energy": "S 75%, Al 20%"}, {"frequency_cm-1": 263, "symmetry": "E (⊥ c)", "relative_intensity": 92, "raman_active": true, "kinetic_energy": "S 88%"}, {"frequency_cm-1": 267, "symmetry": "A (∥ c)", "relative_intensity": 13, "raman_active": true, "kinetic_energy": "S 91%"}, {"frequency_cm-1": 273, "symmetry": "E (⊥ c)", "relative_intensity": 27, "raman_active": true, "kinetic_energy": "S 77%, Al 18%", "motion": "stretches Al–S"}, {"frequency_cm-1": 278, "symmetry": "A (∥ c)", "relative_intensity": 2, "raman_active": true, "kinetic_energy": "S 95%"}, {"frequency_cm-1": 283, "symmetry": "A (∥ c)", "relative_intensity": 10, "raman_active": true, "kinetic_energy": "S 88%"}, {"frequency_cm-1": 298, "symmetry": "E (⊥ c)", "relative_intensity": 2, "raman_active": true, "kinetic_energy": "S 92%"}, {"frequency_cm-1": 328, "symmetry": "E (⊥ c)", "relative_intensity": 85, "raman_active": true, "kinetic_energy": "S 65%, Al 31%"}, {"frequency_cm-1": 353, "symmetry": "A (∥ c)", "relative_intensity": 0, "raman_active": true, "kinetic_energy": "S 98%"}, {"frequency_cm-1": 366, "symmetry": "A (∥ c)", "relative_intensity": 0, "raman_active": true, "kinetic_energy": "S 99%", "motion": "stretches Ge–S"}, {"frequency_cm-1": 380, "symmetry": "E (⊥ c)", "relative_intensity": 56, "raman_active": true, "kinetic_energy": "S 68%, Ge 30%", "motion": "stretches Ge–S"}, {"frequency_cm-1": 420, "symmetry": "A (∥ c)", "relative_intensity": 26, "raman_active": true, "kinetic_energy": "S 71%, Ge 29%", "motion": "stretches Ge–S"}, {"frequency_cm-1": 430, "symmetry": "E (⊥ c)", "relative_intensity": 56, "raman_active": true, "kinetic_energy": "Al 58%, S 41%", "motion": "stretches Al–S"}, {"frequency_cm-1": 485, "symmetry": "A (∥ c)", "relative_intensity": 41, "raman_active": true, "kinetic_energy": "Al 60%, S 39%", "motion": "stretches Al–S"}]}, "ground_state": {"method": "r²SCAN", "program": "dft", "energy_above_hull_meV_per_atom": 1, "magnetic_order": "none"}, "notes_on_the_results": {"notes": ["The second strongest line, at 263 cm⁻¹, is 92% as strong as the strongest, so a small error could make them change places.", "The Born charges, as means over directions and each element's atoms, are 4.21 for La, 2.77 for Al, 2.85 for Ge and −2.40 for S. A line's dipole needn't follow from the mean Born charges, since their principal values run from 3.31 to 5.28 for La and from −3.27 to −1.69 for S."]}, "run_times": {"this_property": ["r²SCAN DFPT Γ-point phonons, permittivity and Born charges with their ground state (23 atoms, 36 k-points, further k-points of its own for the field's response): 1.8 min on 16 vCPUs (AMD EPYC)."]}}